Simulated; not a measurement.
{"formula": "Ba5Bi2O9(O2)", "space_group": "C2", "property": "Bader charges", "method": {"name": "r²SCAN, with Bader's analysis of the density", "program": "our DFT code", "known_error": "In our tests on over 100 crystals, our DFT code's and VASP's mean charges of an element differed by 0.01 e in the median, and by about 0.3 e at most, in perchlorates, where our DFT code's match a calculation with all the electrons."}, "notes": ["Sites are numbered by element in the order of the structure's list, and are given only where an element's atoms differ by 0.05 e or more.", "A Bader charge is not an oxidation state: in a salt it's usually smaller, and in an alloy it also counts how the atoms share the space.", "Our own script averages the atoms' charges, and gives any maximum of the density on a bond between two like atoms of a non-metal or metalloid to those atoms.", "The values leave out spin–orbit coupling.", "The remaining notes are on the crystal's structure and ground state.", "The gap in r²SCAN is typically 20 to 30% too narrow, by our tests."], "structure": {"cell": {"a": 6.207, "b": 10.704, "c": 18.753, "beta": 93.01}, "sites": [["Ba", "2a", 0, 0, 0], ["Ba", "2b", 0, 0.3179, 0.5], ["Ba", "4c", 0.002, 0.6572, 0.617], ["Ba", "4c", 0.0019, 0.6565, 0.1172], ["Ba", "4c", 0.0081, 0.3168, 0.727], ["Ba", "4c", 0.0135, 0.9897, 0.2267], ["Bi", "4c", 0.0183, 0.3265, 0.9196], ["Bi", "4c", 0.0157, 0.9897, 0.4196], ["O", "2a", 0, 0.478, 0], ["O", "2b", 0, 0.8367, 0.5], ["O", "4c", 0.039, 0.1608, 0.3733], ["O", "4c", 0.0454, 0.1582, 0.8701], ["O", "4c", 0.0886, 0.7074, 0.2512], ["O", "4c", 0.1194, 0.6368, 0.7516], ["O", "4c", 0.1925, 0.4107, 0.1524], ["O", "4c", 0.206, 0.9146, 0.652], ["O", "4c", 0.2189, 0.4135, 0.6236], ["O", "4c", 0.2127, 0.9045, 0.1204], ["O", "4c", 0.2255, 0.0591, 0.5104], ["O", "4c", 0.2237, 0.2547, 0.0118]], "relaxed_in": "r²SCAN", "starting_structure": "a guess, made by putting other elements into another crystal's structure, and relaxing or resizing it with learned potentials"}, "values": {"mean_charges_e": {"Ba": 1.6, "Bi": 2.49, "O": -1.18}, "charges_of_unlike_sites_e": {"O1": -1.25, "O2": -1.25, "O3": -1.29, "O4": -1.28, "O5": -0.79, "O6": -0.79, "O7": -1.27, "O8": -1.27, "O9": -1.28, "O10": -1.28, "O11": -1.24, "O12": -1.24}, "mean_basin_volumes_Å3": {"Ba": 23.9, "Bi": 12.5, "O": 15.1}}, "ground_state": {"method": "r²SCAN", "program": "our DFT code", "energy_above_hull_meV_per_atom": 5, "magnetic_order": "none"}, "run_times": {"this_property": ["Our DFT code, r²SCAN single point with Bader charges (36 atoms, 64 k-points): 33 s on 16 vCPUs (AMD EPYC)."]}}